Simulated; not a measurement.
{"series": "Pairs of Be on a site of Al with a defect on a site of Al in zinc-blende AlAs, at the charge 0", "what_changes": "the partner", "about": "These values are gathered from the members' own records, and the series may have further members that aren't given here. A pair of members is compared in the methods that have both. The methods disagree on it if two put it in opposite orders, each by more than any stated margin, and it's otherwise too close to tell if one is within that margin. Signs are counted likewise. A percentage is null where the mean size is within the margin. Agreement between methods doesn't show that they're right.", "quantities": [{"quantity": "the relaxation volume, in Å³", "methods_and_checks": ["Plane-wave PAW DFT, from supercells' stresses, with each method on its own lattice. Against measurements, and as a share of their mean size, HSE06 missed the volumes of 12 dopants in Si, Ge, GaAs and diamond by 20% on average, the pressure shifts of 16 levels in Si, Ge, GaAs and InP by 19%, and the traceless dipoles of 6 defects in Si and diamond by 26%, with every clear sign right. Most of those levels' shifts are largely the band's own. No other host was checked, and so no oxide or nitride."], "members": [{"member": "Be on a site of Al", "HSE06": -13.0, "DD-r²SCAN": -12.4, "HSEsol": -13.3}, {"member": "Si on a site of Al", "HSE06": -16.2, "DD-r²SCAN": -15.4, "r²SCAN": -15.4}], "agreement": {"margin": 0.7, "all methods": {"on_each_member's_sign": {"agree": 2, "disagree": 0}, "on_each_pair's_order": {"agree": 1, "disagree": 0}}, "DD-r²SCAN against HSE06": {"on_each_member's_sign": {"agree": 2, "disagree": 0}, "on_each_pair's_order": {"agree": 1, "disagree": 0}, "mean_difference": 0.7, "mean_absolute_difference_as_percent_of_the_mean_size": 4.8, "mean_absolute_difference_in_changes_between_members_as_percent_of_their_mean_size": 6.2}}}]}